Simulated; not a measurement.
{"formula": "La2Ti4O11", "space_group": "C2/c", "property": "orbital make-up of the electronic states", "method": {"name": "r²SCAN, with Löwdin's projections of the states", "program": "our DFT code", "known_error": "In our tests on 61 crystals, our DFT code and VASP agreed within 0.05 eV on a centre and 1 point on a share nine times in ten, but another choice of orbitals often changes a share by 10 to 60% of itself, and typically moves a centre by 0.1 eV, or by 0.3 for an early metal's d and 0.7 for a metal's p."}, "notes": ["Our DFT code projects the states on free atoms' orbitals, made orthogonal by Löwdin's method, and our own script averages over energy, so counts and shares are approximate.", "A shell's centre is the mean energy of the middle 80% of its filled states, over all its element's atoms, and its marks are the means around their 10% and 90% points. Its count includes its share of the bonds, so a formally empty shell has one too.", "What a shell has below the lowest energy that is counted, as in the 2s bands of N, O and F, is left out, so its count can be short.", "Energies are from the valence-band top, and states are counted down to −12 eV. A shell may have gaps between its marks, so its centre is a mean and needn't be a level. Weight in a distant band can pull a mark far out, and the centre too.", "The shares of the highest filled and the lowest empty state are means over any states that are degenerate with them. Those within 0.3 eV can differ, since a flatter band nearby can outweigh that state.", "The rest of the states lies in shells that aren't named, such as most elements' outer s, or in no orbital, as between the atoms. Most metals' empty p shells aren't projected on, so their neighbours' counts and shares take in part of that weight.", "The d shell of La is wide enough to take in part of the neighbours' states, so its weight in the filled states can be too high.", "The f shell of La is empty in the free atom, so its count is mixed in from other states, and its weight in the filled states depends much on the projection.", "The remaining notes are on the crystal's structure and ground state.", "In a wide-gap oxide of Ti, V, Nb, Ta, Mo or W, the gap in r²SCAN is typically 0 to 15% below the measured edge of absorption, by our tests."], "structure": {"cell": {"a": 13.886, "b": 5.088, "c": 12.91, "beta": 109.36}, "sites": [["La", "8f", 0.1979, 0.0058, 0.0965], ["Ti", "8f", 0.0299, 0.4535, 0.9029], ["Ti", "8f", 0.1071, 0.0488, 0.3114], ["O", "4e", 0, 0.3391, 0.25], ["O", "8f", 0.0428, 0.1478, 0.6696], ["O", "8f", 0.0673, 0.3546, 0.0556], ["O", "8f", 0.1352, 0.2721, 0.438], ["O", "8f", 0.155, 0.2368, 0.9042], ["O", "8f", 0.2161, 0.1476, 0.2808]], "relaxed_in": "r²SCAN", "starting_structure": "a guess, made by putting other elements into another crystal's structure, and relaxing or resizing it with learned potentials"}, "values": {"filled_shells": {"La 5d": {"electrons_per_atom": 1.1, "centre_eV": -2.48, "lower_mark_eV": -3.6, "upper_mark_eV": -0.8}, "La 4f": {"electrons_per_atom": 0.2, "centre_eV": -1.45, "lower_mark_eV": -3.0, "upper_mark_eV": -0.3}, "Ti 3d": {"electrons_per_atom": 2.0, "centre_eV": -2.7, "lower_mark_eV": -3.7, "upper_mark_eV": -1.1}, "O 2p": {"electrons_per_atom": 4.8, "centre_eV": -1.87, "lower_mark_eV": -3.6, "upper_mark_eV": -0.4}}, "shares_within_0.3_eV_of_the_valence_band_top_percent": {"O 2p": 93, "Ti 3d": 2, "La 5d": 1, "La 4f": 1, "the rest": 2}, "shares_within_0.3_eV_of_the_conduction_band_bottom_percent": {"Ti 3d": 87, "O 2p": 9, "La 5d": 1, "La 4f": 1, "the rest": 2}, "shares_of_the_highest_filled_state_percent": {"O 2p": 92, "Ti 3d": 3, "La 5d": 1, "La 4f": 1, "the rest": 3}, "shares_of_the_lowest_empty_state_percent": {"Ti 3d": 87, "O 2p": 9, "La 5d": 1, "La 4f": 1, "the rest": 2}}, "ground_state": {"method": "r²SCAN", "program": "our DFT code", "energy_above_hull_meV_per_atom": 0, "magnetic_order": "none"}, "run_times": {"this_property": ["Our DFT code, r²SCAN single point with density of states (34 atoms, 6×6×6 k-mesh, 12×12×12 k-mesh for the density of states): 3.5 min on 16 vCPUs (AMD EPYC)."]}}